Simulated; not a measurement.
{"series": "On fluorinated monoclinic HfO₂(-111), with 18.3 F per nm², one Hf atom takes 2 of a neutral base", "what_changes": "the ligand", "about": "These values are gathered from the members' own records, and the series may have further members that aren't given here. A pair of members is compared in the methods that have both. The methods disagree on it if two put it in opposite orders, each by more than any stated margin, and it's otherwise too close to tell if one is within that margin. Signs are counted likewise. A percentage is null where the mean size is within the margin. Agreement between methods doesn't show that they're right.", "quantities": [{"quantity": "the energy to take up the last ligand, in eV", "methods_and_checks": ["A model of a step in thermal atomic layer etching. Materials and reagents are varied systematically, so this pair needn't be a known or workable etch. Each value is the energy of its equation's right side less the left, so a large positive one is a very unfavourable step. What isn't in square brackets is a gas. Each gas is the one written molecule, though some would condense or form dimers, as those of Al and Ga do strongly. Plane-wave PAW DFT, with no zero-point terms. Learned potentials proposed the structures, r²SCAN+rVV10 converged them, and any other method is a single point on those. RPBE has no dispersion term, so can put a state that dispersion binds, as it does a large adsorbed molecule, far too high. This sort of step hasn't been checked against measurements on surfaces. With two or more ligands on the atom, one search alone can miss a far lower form. "], "members": [{"member": "CH₃CN", "note": "[Hf with 1 CH₃CN] + CH₃CN → [Hf with 2 CH₃CN]. It starts from a rebuilt surface, 1.19 eV below the prepared one in r²SCAN+rVV10, in which the Hf atom has already come out onto the surface, 6.3 Å from its site, and has 6 F as neighbours. An O and an F have also traded sites 8 Å from that atom, which gives 0.2 eV of that gain. With 1 CH₃CN, 1 of the surface's own O has changed site. That state's energy includes this, on which the methods can differ much. With 2 CH₃CN, 1 of the surface's own O has changed site. That state's energy includes this, on which the methods can differ much. With 2 CH₃CN, the Hf atom has moved 6.3 Å from its place in the rebuilt surface. The whole face can rebuild to a lower form. Its own record lists a doubt.", "r²SCAN+rVV10": -1.15, "HSE06-D3(BJ)": -1.0, "rev-vdW-DF2": -0.89, "RPBE": 0.06, "ωB97M-V": -1.18}, {"member": "CO", "note": "[Hf with 1 CO] + CO → [Hf with 2 CO]. It starts from a rebuilt surface, 1.19 eV below the prepared one in r²SCAN+rVV10, in which the Hf atom has already come out onto the surface, 6.3 Å from its site, and has 6 F as neighbours. An O and an F have also traded sites 8 Å from that atom, which gives 0.2 eV of that gain. With 1 CO, 1 of the surface's own O has changed site. That state's energy includes this, on which the methods can differ much. With 2 CO, 1 of the surface's own O has changed site. That state's energy includes this, on which the methods can differ much. By a learned potential, the surface with 1 CO on its Hf atom is metastable by about 0.2 eV. The whole face can rebuild to a lower form. Its own record lists a doubt.", "r²SCAN+rVV10": -0.39, "HSE06-D3(BJ)": -0.34, "rev-vdW-DF2": -0.3, "RPBE": -0.01, "ωB97M-V": -0.33}, {"member": "NH₃", "note": "[Hf with 1 NH₃] + NH₃ → [Hf with 2 NH₃]. It starts from a rebuilt surface, 1.19 eV below the prepared one in r²SCAN+rVV10, in which the Hf atom has already come out onto the surface, 6.3 Å from its site, and has 6 F as neighbours. An O and an F have also traded sites 8 Å from that atom, which gives 0.2 eV of that gain. With 1 NH₃, 1 of the surface's own O has changed site. That state's energy includes this, on which the methods can differ much. With 2 NH₃, 1 of the surface's own O has changed site. That state's energy includes this, on which the methods can differ much. With 2 NH₃, the Hf atom has moved 2.0 Å from its place in the rebuilt surface. The whole face can rebuild to a lower form. Its own record lists a doubt.", "r²SCAN+rVV10": -1.26, "HSE06-D3(BJ)": -1.17, "rev-vdW-DF2": -1.07, "RPBE": -0.47, "ωB97M-V": -1.2}, {"member": "NMe₃", "note": "[Hf with 1 NMe₃] + NMe₃ → [Hf with 2 NMe₃]. It starts from a rebuilt surface, 1.19 eV below the prepared one in r²SCAN+rVV10, in which the Hf atom has already come out onto the surface, 6.3 Å from its site, and has 6 F as neighbours. An O and an F have also traded sites 8 Å from that atom, which gives 0.2 eV of that gain. With 1 NMe₃, 1 of the surface's own O has changed site. That state's energy includes this, on which the methods can differ much. With 2 NMe₃, 1 of the surface's own O has changed site. That state's energy includes this, on which the methods can differ much. NMe₃ is trimethylamine. The whole face can rebuild to a lower form. Its own record lists a doubt.", "r²SCAN+rVV10": -1.4, "HSE06-D3(BJ)": -1.27, "rev-vdW-DF2": -1.12, "RPBE": 0.03, "ωB97M-V": -1.36}, {"member": "N₂H₄", "note": "[Hf with 1 N₂H₄] + N₂H₄ → [Hf with 2 N₂H₄]. It starts from a rebuilt surface, 1.19 eV below the prepared one in r²SCAN+rVV10, in which the Hf atom has already come out onto the surface, 6.3 Å from its site, and has 6 F as neighbours. An O and an F have also traded sites 8 Å from that atom, which gives 0.2 eV of that gain. With 1 N₂H₄, 1 of the surface's own O has changed site. That state's energy includes this, on which the methods can differ much. With 1 N₂H₄, the Hf atom has moved 6.4 Å from its place in the rebuilt surface. With 2 N₂H₄, 1 of the surface's own O has changed site. That state's energy includes this, on which the methods can differ much. With 2 N₂H₄, the Hf atom has moved 6.4 Å from its place in the rebuilt surface. The whole face can rebuild to a lower form. Its own record lists a doubt.", "r²SCAN+rVV10": -1.49, "HSE06-D3(BJ)": -1.44, "rev-vdW-DF2": -1.38, "RPBE": -0.87, "ωB97M-V": -1.47}, {"member": "PEt₃", "note": "[Hf with 1 PEt₃] + PEt₃ → [Hf with 2 PEt₃]. It starts from a rebuilt surface, 1.19 eV below the prepared one in r²SCAN+rVV10, in which the Hf atom has already come out onto the surface, 6.3 Å from its site, and has 6 F as neighbours. An O and an F have also traded sites 8 Å from that atom, which gives 0.2 eV of that gain. With 1 PEt₃, 1 of the surface's own O has changed site. That state's energy includes this, on which the methods can differ much. With 2 PEt₃, 1 of the surface's own O has changed site. That state's energy includes this, on which the methods can differ much. PEt₃ is triethylphosphine. The whole face can rebuild to a lower form. Its own record lists a doubt.", "r²SCAN+rVV10": -1.59, "HSE06-D3(BJ)": -1.72, "rev-vdW-DF2": -1.42, "RPBE": -0.1, "ωB97M-V": -1.59}, {"member": "PMe₃", "note": "[Hf with 1 PMe₃] + PMe₃ → [Hf with 2 PMe₃]. It starts from a rebuilt surface, 1.19 eV below the prepared one in r²SCAN+rVV10, in which the Hf atom has already come out onto the surface, 6.3 Å from its site, and has 6 F as neighbours. An O and an F have also traded sites 8 Å from that atom, which gives 0.2 eV of that gain. With 1 PMe₃, 1 of the surface's own O has changed site. That state's energy includes this, on which the methods can differ much. With 1 PMe₃, the Hf atom has moved 6.6 Å from its place in the rebuilt surface. With 2 PMe₃, 1 of the surface's own O has changed site. That state's energy includes this, on which the methods can differ much. PMe₃ is trimethylphosphine. By a learned potential, the surface with 1 PMe₃ on its Hf atom is metastable by about 0.6 eV. The whole face can rebuild to a lower form. Its own record lists a doubt.", "r²SCAN+rVV10": -1.3, "HSE06-D3(BJ)": -1.37, "rev-vdW-DF2": -1.12, "RPBE": -0.38, "ωB97M-V": -1.2}, {"member": "THF", "note": "[Hf with 1 THF] + THF → [Hf with 2 THF]. It starts from a rebuilt surface, 1.19 eV below the prepared one in r²SCAN+rVV10, in which the Hf atom has already come out onto the surface, 6.3 Å from its site, and has 6 F as neighbours. An O and an F have also traded sites 8 Å from that atom, which gives 0.2 eV of that gain. With 1 THF, 1 of the surface's own O has changed site. That state's energy includes this, on which the methods can differ much. With 2 THF, 1 of the surface's own O has changed site. That state's energy includes this, on which the methods can differ much. THF is tetrahydrofuran. The whole face can rebuild to a lower form. Its own record lists a doubt.", "r²SCAN+rVV10": -1.29, "HSE06-D3(BJ)": -1.19, "rev-vdW-DF2": -1.05, "RPBE": -0.03, "ωB97M-V": -1.33}, {"member": "py", "note": "[Hf with 1 py] + pyridine → [Hf with 2 py]. It starts from a rebuilt surface, 1.19 eV below the prepared one in r²SCAN+rVV10, in which the Hf atom has already come out onto the surface, 6.3 Å from its site, and has 6 F as neighbours. An O and an F have also traded sites 8 Å from that atom, which gives 0.2 eV of that gain. With 1 py, 1 of the surface's own O has changed site. That state's energy includes this, on which the methods can differ much. With 1 py, the Hf atom has moved 6.7 Å from its place in the rebuilt surface. With 2 py, 1 of the surface's own O has changed site. That state's energy includes this, on which the methods can differ much. py is pyridine. The whole face can rebuild to a lower form. Its own record lists a doubt.", "r²SCAN+rVV10": -1.5, "HSE06-D3(BJ)": -1.52, "rev-vdW-DF2": -1.27, "RPBE": -0.27, "ωB97M-V": -1.43}], "agreement": {"margin": 0.03, "all methods but RPBE": {"on_each_member's_sign": {"agree": 9, "disagree": 0}, "on_each_pair's_order": {"agree": 28, "disagree": 3, "too_close_to_tell": 5}}, "all methods": {"on_each_member's_sign": {"agree": 5, "disagree": 1, "too_close_to_tell": 3}, "on_each_pair's_order": {"agree": 17, "disagree": 15, "too_close_to_tell": 4}}, "HSE06-D3(BJ) against r²SCAN+rVV10": {"on_each_member's_sign": {"agree": 9, "disagree": 0}, "on_each_pair's_order": {"agree": 32, "disagree": 1, "too_close_to_tell": 3}, "mean_difference": 0.0389, "mean_absolute_difference_as_percent_of_the_mean_size": 6.9, "mean_absolute_difference_in_changes_between_members_as_percent_of_their_mean_size": 31.2}, "rev-vdW-DF2 against r²SCAN+rVV10": {"on_each_member's_sign": {"agree": 9, "disagree": 0}, "on_each_pair's_order": {"agree": 32, "disagree": 0, "too_close_to_tell": 4}, "mean_difference": 0.194, "mean_absolute_difference_as_percent_of_the_mean_size": 15.4, "mean_absolute_difference_in_changes_between_members_as_percent_of_their_mean_size": 21.8}, "ωB97M-V against r²SCAN+rVV10": {"on_each_member's_sign": {"agree": 9, "disagree": 0}, "on_each_pair's_order": {"agree": 29, "disagree": 0, "too_close_to_tell": 7}, "mean_difference": 0.0311, "mean_absolute_difference_as_percent_of_the_mean_size": 3.7, "mean_absolute_difference_in_changes_between_members_as_percent_of_their_mean_size": 15.9}, "RPBE against r²SCAN+rVV10": {"on_each_member's_sign": {"agree": 5, "disagree": 1, "too_close_to_tell": 3}, "on_each_pair's_order": {"agree": 19, "disagree": 12, "too_close_to_tell": 5}, "mean_difference": 1.04, "mean_absolute_difference_as_percent_of_the_mean_size": 82.1, "mean_absolute_difference_in_changes_between_members_as_percent_of_their_mean_size": 126.5}}}, {"quantity": "the energy for the atom to leave with its ligands, in eV", "methods_and_checks": ["A model of a step in thermal atomic layer etching. Materials and reagents are varied systematically, so this pair needn't be a known or workable etch. Each value is the energy of its equation's right side less the left, so a large positive one is a very unfavourable step. What isn't in square brackets is a gas. Each gas is the one written molecule, though some would condense or form dimers, as those of Al and Ga do strongly. Plane-wave PAW DFT, with no zero-point terms. Learned potentials proposed the structures, r²SCAN+rVV10 converged them, and any other method is a single point on those. RPBE has no dispersion term, so can put a state that dispersion binds, as it does a large adsorbed molecule, far too high. This sort of step hasn't been checked against measurements on surfaces. With two or more ligands on the atom, one search alone can miss a far lower form. "], "members": [{"member": "CH₃CN", "note": "[Hf with 2 CH₃CN] → [vacancy] + HfF₄(CH₃CN)₂. It starts from a rebuilt surface, 1.19 eV below the prepared one in r²SCAN+rVV10, in which the Hf atom has already come out onto the surface, 6.3 Å from its site, and has 6 F as neighbours. An O and an F have also traded sites 8 Å from that atom, which gives 0.2 eV of that gain. With 2 CH₃CN, 1 of the surface's own O has changed site. That state's energy includes this, on which the methods can differ much. With 2 CH₃CN, the Hf atom has moved 6.3 Å from its place in the rebuilt surface. The whole face can rebuild to a lower form. Its own record lists a doubt.", "r²SCAN+rVV10": 4.32, "HSE06-D3(BJ)": 3.99, "rev-vdW-DF2": 3.32, "ωB97M-V": 4.45}, {"member": "CO", "note": "[Hf with 2 CO] → [vacancy] + HfF₄(CO)₂. It starts from a rebuilt surface, 1.19 eV below the prepared one in r²SCAN+rVV10, in which the Hf atom has already come out onto the surface, 6.3 Å from its site, and has 6 F as neighbours. An O and an F have also traded sites 8 Å from that atom, which gives 0.2 eV of that gain. With 2 CO, 1 of the surface's own O has changed site. That state's energy includes this, on which the methods can differ much. The whole face can rebuild to a lower form. Its own record lists a doubt.", "r²SCAN+rVV10": 2.94, "HSE06-D3(BJ)": 2.66, "rev-vdW-DF2": 2.15, "RPBE": 0.16, "ωB97M-V": 2.97}, {"member": "NH₃", "note": "[Hf with 2 NH₃] → [vacancy] + HfF₄(NH₃)₂. It starts from a rebuilt surface, 1.19 eV below the prepared one in r²SCAN+rVV10, in which the Hf atom has already come out onto the surface, 6.3 Å from its site, and has 6 F as neighbours. An O and an F have also traded sites 8 Å from that atom, which gives 0.2 eV of that gain. With 2 NH₃, 1 of the surface's own O has changed site. That state's energy includes this, on which the methods can differ much. With 2 NH₃, the Hf atom has moved 2.0 Å from its place in the rebuilt surface. The whole face can rebuild to a lower form. Its own record lists a doubt.", "r²SCAN+rVV10": 3.7, "HSE06-D3(BJ)": 3.44, "rev-vdW-DF2": 2.86, "RPBE": 0.6, "ωB97M-V": 3.74}, {"member": "NMe₃", "note": "[Hf with 2 NMe₃] → [vacancy] + HfF₄(NMe₃)₂. It starts from a rebuilt surface, 1.19 eV below the prepared one in r²SCAN+rVV10, in which the Hf atom has already come out onto the surface, 6.3 Å from its site, and has 6 F as neighbours. An O and an F have also traded sites 8 Å from that atom, which gives 0.2 eV of that gain. With 2 NMe₃, 1 of the surface's own O has changed site. That state's energy includes this, on which the methods can differ much. The whole face can rebuild to a lower form. Its own record lists a doubt.", "r²SCAN+rVV10": 3.63, "HSE06-D3(BJ)": 3.43, "rev-vdW-DF2": 2.73, "RPBE": 0.08, "ωB97M-V": 3.71}, {"member": "N₂H₄", "note": "[Hf with 2 N₂H₄] → [vacancy] + HfF₄(N₂H₄)₂. It starts from a rebuilt surface, 1.19 eV below the prepared one in r²SCAN+rVV10, in which the Hf atom has already come out onto the surface, 6.3 Å from its site, and has 6 F as neighbours. An O and an F have also traded sites 8 Å from that atom, which gives 0.2 eV of that gain. With 2 N₂H₄, 1 of the surface's own O has changed site. That state's energy includes this, on which the methods can differ much. With 2 N₂H₄, the Hf atom has moved 6.4 Å from its place in the rebuilt surface. The whole face can rebuild to a lower form. Its own record lists a doubt.", "r²SCAN+rVV10": 3.98, "HSE06-D3(BJ)": 3.59, "rev-vdW-DF2": 3.02, "RPBE": 0.39, "ωB97M-V": 4.07}, {"member": "PEt₃", "note": "[Hf with 2 PEt₃] → [vacancy] + HfF₄(PEt₃)₂. It starts from a rebuilt surface, 1.19 eV below the prepared one in r²SCAN+rVV10, in which the Hf atom has already come out onto the surface, 6.3 Å from its site, and has 6 F as neighbours. An O and an F have also traded sites 8 Å from that atom, which gives 0.2 eV of that gain. With 2 PEt₃, 1 of the surface's own O has changed site. That state's energy includes this, on which the methods can differ much. The whole face can rebuild to a lower form. Its own record lists a doubt.", "r²SCAN+rVV10": 4.31, "HSE06-D3(BJ)": 4.27, "rev-vdW-DF2": 3.41, "RPBE": 0.37, "ωB97M-V": 4.42}, {"member": "PMe₃", "note": "[Hf with 2 PMe₃] → [vacancy] + HfF₄(PMe₃)₂. It starts from a rebuilt surface, 1.19 eV below the prepared one in r²SCAN+rVV10, in which the Hf atom has already come out onto the surface, 6.3 Å from its site, and has 6 F as neighbours. An O and an F have also traded sites 8 Å from that atom, which gives 0.2 eV of that gain. With 2 PMe₃, 1 of the surface's own O has changed site. That state's energy includes this, on which the methods can differ much. The whole face can rebuild to a lower form. Its own record lists a doubt.", "r²SCAN+rVV10": 4.02, "HSE06-D3(BJ)": 3.91, "rev-vdW-DF2": 3.13, "RPBE": 0.57, "ωB97M-V": 4.09}, {"member": "THF", "note": "[Hf with 2 THF] → [vacancy] + HfF₄(THF)₂. It starts from a rebuilt surface, 1.19 eV below the prepared one in r²SCAN+rVV10, in which the Hf atom has already come out onto the surface, 6.3 Å from its site, and has 6 F as neighbours. An O and an F have also traded sites 8 Å from that atom, which gives 0.2 eV of that gain. With 2 THF, 1 of the surface's own O has changed site. That state's energy includes this, on which the methods can differ much. The whole face can rebuild to a lower form. Its own record lists a doubt.", "r²SCAN+rVV10": 3.96, "HSE06-D3(BJ)": 3.75, "rev-vdW-DF2": 3.06, "RPBE": 0.27, "ωB97M-V": 4.1}, {"member": "py", "note": "[Hf with 2 py] → [vacancy] + HfF₄(py)₂. It starts from a rebuilt surface, 1.19 eV below the prepared one in r²SCAN+rVV10, in which the Hf atom has already come out onto the surface, 6.3 Å from its site, and has 6 F as neighbours. An O and an F have also traded sites 8 Å from that atom, which gives 0.2 eV of that gain. With 2 py, 1 of the surface's own O has changed site. That state's energy includes this, on which the methods can differ much. The whole face can rebuild to a lower form. Its own record lists a doubt.", "r²SCAN+rVV10": 4.1, "HSE06-D3(BJ)": 4.0, "rev-vdW-DF2": 3.17, "RPBE": 0.25, "ωB97M-V": 4.18}]}, {"quantity": "the energy of the whole removal from this site, in eV", "methods_and_checks": ["A model of a step in thermal atomic layer etching. Materials and reagents are varied systematically, so this pair needn't be a known or workable etch. Each value is the energy of its equation's right side less the left, so a large positive one is a very unfavourable step. What isn't in square brackets is a gas. Each gas is the one written molecule, though some would condense or form dimers, as those of Al and Ga do strongly. Plane-wave PAW DFT, with no zero-point terms. Learned potentials proposed the structures, r²SCAN+rVV10 converged them, and any other method is a single point on those. RPBE has no dispersion term, so can put a state that dispersion binds, as it does a large adsorbed molecule, far too high. This sort of step hasn't been checked against measurements on surfaces. With two or more ligands on the atom, one search alone can miss a far lower form. "], "members": [{"member": "CH₃CN", "note": "[surface] + 2 CH₃CN → [vacancy] + HfF₄(CH₃CN)₂. It starts from a rebuilt surface, 1.19 eV below the prepared one in r²SCAN+rVV10, in which the Hf atom has already come out onto the surface, 6.3 Å from its site, and has 6 F as neighbours. An O and an F have also traded sites 8 Å from that atom, which gives 0.2 eV of that gain. The whole face can rebuild to a lower form. Its own record lists a doubt.", "r²SCAN+rVV10": 1.38, "HSE06-D3(BJ)": 1.33, "rev-vdW-DF2": 1.01, "RPBE": 0.35, "ωB97M-V": 1.51}, {"member": "CO", "note": "[surface] + 2 CO → [vacancy] + HfF₄(CO)₂. It starts from a rebuilt surface, 1.19 eV below the prepared one in r²SCAN+rVV10, in which the Hf atom has already come out onto the surface, 6.3 Å from its site, and has 6 F as neighbours. An O and an F have also traded sites 8 Å from that atom, which gives 0.2 eV of that gain. The whole face can rebuild to a lower form. Its own record lists a doubt.", "r²SCAN+rVV10": 2.12, "HSE06-D3(BJ)": 2.04, "rev-vdW-DF2": 1.69, "RPBE": 0.87, "ωB97M-V": 2.3}, {"member": "NH₃", "note": "[surface] + 2 NH₃ → [vacancy] + HfF₄(NH₃)₂. It starts from a rebuilt surface, 1.19 eV below the prepared one in r²SCAN+rVV10, in which the Hf atom has already come out onto the surface, 6.3 Å from its site, and has 6 F as neighbours. An O and an F have also traded sites 8 Å from that atom, which gives 0.2 eV of that gain. The whole face can rebuild to a lower form. Its own record lists a doubt.", "r²SCAN+rVV10": 0.73, "HSE06-D3(BJ)": 0.69, "rev-vdW-DF2": 0.41, "RPBE": -0.22, "ωB97M-V": 0.84}, {"member": "NMe₃", "note": "[surface] + 2 NMe₃ → [vacancy] + HfF₄(NMe₃)₂. It starts from a rebuilt surface, 1.19 eV below the prepared one in r²SCAN+rVV10, in which the Hf atom has already come out onto the surface, 6.3 Å from its site, and has 6 F as neighbours. An O and an F have also traded sites 8 Å from that atom, which gives 0.2 eV of that gain. The whole face can rebuild to a lower form. Its own record lists a doubt.", "r²SCAN+rVV10": 0.46, "HSE06-D3(BJ)": 0.57, "rev-vdW-DF2": 0.25, "RPBE": 0.17, "ωB97M-V": 0.56}, {"member": "N₂H₄", "note": "[surface] + 2 N₂H₄ → [vacancy] + HfF₄(N₂H₄)₂. It starts from a rebuilt surface, 1.19 eV below the prepared one in r²SCAN+rVV10, in which the Hf atom has already come out onto the surface, 6.3 Å from its site, and has 6 F as neighbours. An O and an F have also traded sites 8 Å from that atom, which gives 0.2 eV of that gain. The whole face can rebuild to a lower form. Its own record lists a doubt.", "r²SCAN+rVV10": 0.41, "rev-vdW-DF2": 0.12, "RPBE": -0.3, "ωB97M-V": 0.56}, {"member": "PEt₃", "note": "[surface] + 2 PEt₃ → [vacancy] + HfF₄(PEt₃)₂. It starts from a rebuilt surface, 1.19 eV below the prepared one in r²SCAN+rVV10, in which the Hf atom has already come out onto the surface, 6.3 Å from its site, and has 6 F as neighbours. An O and an F have also traded sites 8 Å from that atom, which gives 0.2 eV of that gain. The whole face can rebuild to a lower form. Its own record lists a doubt.", "r²SCAN+rVV10": 0.82, "HSE06-D3(BJ)": 0.67, "rev-vdW-DF2": 0.53, "RPBE": 0.34, "ωB97M-V": 0.97}, {"member": "PMe₃", "note": "[surface] + 2 PMe₃ → [vacancy] + HfF₄(PMe₃)₂. It starts from a rebuilt surface, 1.19 eV below the prepared one in r²SCAN+rVV10, in which the Hf atom has already come out onto the surface, 6.3 Å from its site, and has 6 F as neighbours. An O and an F have also traded sites 8 Å from that atom, which gives 0.2 eV of that gain. The whole face can rebuild to a lower form. Its own record lists a doubt.", "r²SCAN+rVV10": 1.0, "HSE06-D3(BJ)": 0.86, "rev-vdW-DF2": 0.68, "RPBE": 0.27, "ωB97M-V": 1.17}, {"member": "THF", "note": "[surface] + 2 THF → [vacancy] + HfF₄(THF)₂. It starts from a rebuilt surface, 1.19 eV below the prepared one in r²SCAN+rVV10, in which the Hf atom has already come out onto the surface, 6.3 Å from its site, and has 6 F as neighbours. An O and an F have also traded sites 8 Å from that atom, which gives 0.2 eV of that gain. The whole face can rebuild to a lower form. Its own record lists a doubt.", "r²SCAN+rVV10": 0.7, "HSE06-D3(BJ)": 0.79, "rev-vdW-DF2": 0.46, "RPBE": 0.2, "ωB97M-V": 0.79}, {"member": "py", "note": "[surface] + 2 pyridine → [vacancy] + HfF₄(py)₂. It starts from a rebuilt surface, 1.19 eV below the prepared one in r²SCAN+rVV10, in which the Hf atom has already come out onto the surface, 6.3 Å from its site, and has 6 F as neighbours. An O and an F have also traded sites 8 Å from that atom, which gives 0.2 eV of that gain. The whole face can rebuild to a lower form. Its own record lists a doubt.", "r²SCAN+rVV10": 0.5, "HSE06-D3(BJ)": 0.47, "rev-vdW-DF2": 0.18, "RPBE": -0.15, "ωB97M-V": 0.58}]}]}